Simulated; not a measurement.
{"formula": "SrYPt2", "space_group": "Pmn2_1", "property": "Bader charges", "method": {"name": "r²SCAN, with Bader's analysis of the density", "program": "our DFT code", "known_error": "In our tests on over 100 crystals, our DFT code's and VASP's mean charges of an element differed by 0.01 e in the median, and by about 0.3 e at most, in perchlorates, where our DFT code's match a calculation with all the electrons."}, "notes": ["A Bader charge is not an oxidation state: in a salt it's usually smaller, and in an alloy it also counts how the atoms share the space.", "Our own script averages the atoms' charges, and gives any maximum of the density on a bond between two like atoms of a non-metal or metalloid to those atoms.", "Electrons between the atoms, as in an electride, count as an atom's unless the density has a maximum there.", "The values leave out spin–orbit coupling."], "structure": {"cell": {"a": 4.435, "b": 7.578, "c": 5.766}, "sites": [["Sr", "2a", 0, 0.0683, 0], ["Y", "2a", 0, 0.5678, 0.2268], ["Pt", "2a", 0, 0.2437, 0.5088], ["Pt", "2a", 0, 0.679, 0.7138]], "relaxed_in": "r²SCAN", "starting_structure": "a guess, made by putting other elements into another crystal's structure, and relaxing or resizing it with learned potentials"}, "values": {"mean_charges_e": {"Sr": 1.34, "Y": 1.76, "Pt": -1.55}, "mean_basin_volumes_Å3": {"Sr": 19.2, "Y": 15.4, "Pt": 31.1}}, "ground_state": {"method": "r²SCAN", "program": "our DFT code", "energy_above_hull_meV_per_atom": 7, "magnetic_order": "none"}, "run_times": {"this_property": ["Our DFT code, r²SCAN single point with Bader charges (8 atoms, 480 k-points): 51 s on 4 vCPUs (AMD EPYC)."]}}